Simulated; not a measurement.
{"property": "migration barrier, by several methods", "host": "SiGe", "host_structure": "ordered zinc-blende", "defect": "interstitial He", "charge": 0, "unpaired_electrons": 0, "definition": "The highest point of the lowest path that was found on which the guest can travel without end in at least one direction, counted from the defect's lowest form (a form is a relaxed local minimum), at a fixed charge and spin. As for diffusion in equilibrium, the path needn't pass through that form, though a guest that starts there has to get out of it first. The guest may take a host atom's site while that atom stays beside it (within 3.3 Å for the lowest form, unless the path has a lower one, and about 4.7 Å on the way, or 0.3 Å more in the larger cell). It leaves out the energy to form the defect, and any trapping at others. That path is r²SCAN's, for travel in all three dimensions. Only this charge was tried. It needn't be the stable one at a given Fermi level.", "in_every_method": "The structures are r²SCAN's, in fixed supercells on the host's r²SCAN lattice, and the other methods' values are at those. A method shares the doubts of those that it builds on. There is no zero-point, thermal or spin–orbit term, and the two functionals have no added dispersion term. The values are for supercells with no spin polarisation, and a state with opposite moments on two parts of the defect can be lower.", "check_against_measurements": "The measured barriers were of guests and vacancies, mostly in silicon, all under 2.1 eV, and none of a halogen. RPA+ and CCSD(T) came no nearer than r²SCAN. The search can miss a lower form or path, which no later method would mend, and a measured barrier can include trapping or be along a harder direction.", "methods": [{"method": "r²SCAN", "program": "dft", "how": "Plane-wave PAW DFT, on the host's r²SCAN lattice, with the supercell fixed and all atoms free. Forms were relaxed from many starts and joined by climbing-image elastic bands, in r²SCAN at 420 eV, in 64 sites with 2×2×2 k-points. The search then went on from its low forms and hops in 216 sites with one mean-value k-point. In all it took 41 relaxations and 10 bands in r²SCAN. r²SCAN's barrier is from single points on the deciding structures, at 520 eV with 2×2×2 k-points. Those runs were made earlier, and aren't among the times below.", "known_error": "It missed 20 measured barriers in covalent semiconductors by 0.11 eV on average (at worst 0.75 too low).", "barrier_eV": 0.72}, {"method": "HSE06", "program": "dft", "how": "r²SCAN's value, plus the change from r²SCAN to HSE06 in self-consistent single points, in 64 sites at 520 eV with 2×2×2 k-points.", "known_error": "It missed 20 measured barriers in covalent semiconductors by 0.14 eV on average (at worst 0.76 too low).", "barrier_eV": 0.7}, {"method": "RPA+ on r²SCAN's orbitals", "program": "dft", "how": "r²SCAN's value, plus the change from r²SCAN to exact exchange with random-phase correlation and a local short-range correction, evaluated once on r²SCAN's orbitals. That is for the whole cell of 64 sites at 500 eV, without the cores' correlation, at the one k-point (½, ½, 0).", "known_error": "It missed 19 measured barriers in covalent semiconductors by 0.11 eV on average (at worst 0.78 too low). Another k-point moved its change by up to 0.24 eV in a test with a small gap, and by 0.03 or less in four others.", "barrier_eV": 0.72, "each_run_with_its_scf": ["16.9 minutes on 32 vCPUs, with 18 GiB", "18.2 minutes on 32 vCPUs, with 18 GiB"]}, {"method": "RPA+ on HSE06's orbitals", "program": "dft", "how": "HSE06's value, plus the change from HSE06 to exact exchange with random-phase correlation and a local short-range correction, evaluated once on HSE06's orbitals. That is for the whole cell of 64 sites at 500 eV, without the cores' correlation, at the one k-point (½, ½, 0).", "known_error": "It missed 20 measured barriers in covalent semiconductors by 0.11 eV on average (at worst 0.77 too low). Other k-points moved its change by up to 0.05 eV in five hops in Si and Ge.", "barrier_eV": 0.72, "each_run_with_its_scf": ["20.6 minutes on 32 vCPUs, with 23 GiB", "20.0 minutes on 32 vCPUs, with 23 GiB"]}, {"method": "CCSD(T) embedded in RPA+", "program": "dft", "how": "The value in RPA+ on HSE06's orbitals, plus the change when coupled cluster with singles, doubles and perturbative triples replaces it for 56 electrons on and around 1 He, 4 Si and 3 Ge, in the same cell and at the same k-point. It keeps about 8 to 11 virtual natural orbitals for each occupied one, with an MP2 correction for more. The rest of the crystal stays in RPA+.", "known_error": "It missed 20 measured barriers in covalent semiconductors by 0.11 eV on average (at worst 0.73 too low). A larger region or more virtual orbitals moved it by up to 0.03 eV in five simple closed-shell hops.", "doubts": ["Some of these results are doubtful; see the notes after them."], "barrier_eV": 0.72, "each_run_with_its_scf_and_rpa": ["49.4 minutes on 32 vCPUs, with 39 GiB", "51.5 minutes on 32 vCPUs, with 39 GiB"], "notes_on_the_results": {"doubts": ["The region's orbitals weren't clearly set apart from the rest in both structures, so the two regions may not be alike.", "The program warned of embedding_orbital_count_uncertain, as given below."]}}], "warnings_in_those_runs": {"correlation_precision": "With these settings, the correlated method runs partly below double precision.", "embedding_orbital_count_uncertain": "The ccsd_t region doesn't have a well-defined number of occupied orbitals, so its energy can jump between runs."}, "structures": {"about": "r²SCAN's places in the smaller cell, in Å, of the atoms near the change, at the minimum and then at the saddle, where like atoms are paired by nearness. The saddle needn't lie beside the minimum, so the arrows needn't show a single hop, and an atom's periodic image may be nearer to the guest than the place that is shown. A star marks CCSD(T)'s region.", "unit_cell_ang": [[5.545, 0.0, 0.0], [0.0, 5.545, 0.0], [0.0, 0.0, 5.545]], "supercell_ang": [[0.0, 0.0, 11.09], [11.09, 0.0, 0.0], [0.0, 11.09, 0.0]], "atoms": ["He* 0.00 0.00 0.00 → -0.70 0.70 0.70", "Si* -1.41 1.41 -1.41 → -1.43 1.43 -1.43", "Si* -1.41 -1.41 1.41 → -1.43 -1.43 1.43", "Si* 1.41 1.41 1.41 → 1.43 1.43 1.43", "Ge* -2.78 0.00 0.00 → -2.82 -0.04 -0.04", "Ge* 0.00 0.00 2.78 → 0.04 -0.04 2.83", "Ge* 0.00 2.78 0.00 → 0.04 2.83 -0.04", "Si* 1.41 -1.41 -1.41 → 1.37 -1.37 -1.37", "Ge 2.78 0.00 0.00 → 2.77 0.01 0.01", "Ge 0.00 -2.78 0.00 → -0.01 -2.77 0.01", "Ge 0.00 0.00 -2.78 → -0.01 0.01 -2.77"]}, "run_times": ["r²SCAN single point, in the DFT code, 2 runs (65 atoms): 20 to 21 s each on 16 vCPUs (AMD EPYC).", "HSE06 single point, in the DFT code, 2 runs (65 atoms): 167 to 209 s each on 16 vCPUs (AMD EPYC).", "RPA+ single point on r²SCAN's orbitals, in the DFT code, 2 runs (65 atoms): 1,012 to 1,095 s each on 32 vCPUs (AMD EPYC).", "RPA+ single point on HSE06's orbitals, in the DFT code, 2 runs (65 atoms): 1,202 to 1,235 s each on 32 vCPUs (AMD EPYC).", "CCSD(T) within RPA+ single point on HSE06's orbitals, in the DFT code, 2 runs (65 atoms): 2,967 to 3,090 s each on 32 vCPUs (AMD EPYC)."]}